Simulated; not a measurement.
{"formula": "FrBi(SO4)2", "space_group": "R-3", "property": "Bader charges", "method": {"name": "r²SCAN, with Bader's analysis of the density", "program": "our DFT code", "known_error": "In our tests on over 100 crystals, our DFT code's and VASP's mean charges of an element differed by 0.01 e in the median, and by about 0.3 e at most, in perchlorates, where our DFT code's match a calculation with all the electrons."}, "notes": ["A Bader charge is not an oxidation state: in a salt it's usually smaller, and in an alloy it also counts how the atoms share the space.", "Our own script averages the atoms' charges, and gives any maximum of the density on a bond between two like atoms of a non-metal or metalloid to those atoms.", "The values leave out spin–orbit coupling.", "The remaining notes are on the crystal's structure and ground state.", "Nearly all the compounds of Fr from which the hull is built are copies of like elements' compounds, so a missing competing phase is likelier than usual.", "With spin–orbit coupling a gap in r²SCAN is usually too narrow, so it needn't be nearer the real one than the gap without."], "structure": {"cell": {"a": 5.191, "c": 27.11}, "sites": [["Fr", "3a", 0, 0, 0], ["Bi", "3b", 0, 0, 0.5], ["S", "6c", 0, 0, 0.2371], ["O", "6c", 0, 0, 0.2906], ["O", "18f", 0.003, 0.2715, 0.218]], "relaxed_in": "r²SCAN", "starting_structure": "a guess, made by putting other elements into another crystal's structure, with its cell estimated from like compounds, by learned potentials and a fit to DFT's volumes"}, "values": {"mean_charges_e": {"Fr": 0.95, "Bi": 2.21, "S": 4.06, "O": -1.41}, "mean_basin_volumes_Å3": {"Fr": 41.2, "Bi": 17.8, "S": 3.6, "O": 17.2}}, "ground_state": {"method": "r²SCAN", "program": "our DFT code", "energy_above_hull_meV_per_atom": 0, "magnetic_order": "none"}, "notes_on_the_results": {"notes": ["The basins leave out 3% of the cell, where the density is under 0.001 electrons per bohr³.", "The remaining notes are on the crystal's structure and ground state.", "Without spin–orbit coupling, a wide gap in r²SCAN of an oxide of Bi is typically within about 10% of the measured edge of absorption."]}, "run_times": {"this_property": ["Our DFT code, r²SCAN single point with Bader charges (12 atoms, 196 k-points): 38 s on 4 vCPUs (Intel Xeon)."]}}